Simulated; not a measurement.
{"material": "I4₁/amd Mo₂N(001) on I4/mmm Cs₂HgO₂(001)", "family": "metals on semiconductors and insulators", "design": {"substrate": "Cs2HgO2", "film": "Mo2N", "fit": 1}, "method": "One abrupt interface between two stoichiometric slabs in vacuum, at 0 K, with the film strained to the substrate. Indices are on the axes of each space group's standard setting. Each crystal was relaxed beforehand in r²SCAN+rVV10 in VASP. The learned potential PET-MAD ranked its faces and endings, and with D3 chose the arrangement, and but for magnetic metals and some other magnets set the film's thinning and inner displacements and each slab's far face, which DFT holds as they are. r²SCAN+rVV10 in our DFT code (PAW, 480 eV, dipole correction) relaxed up to 6 Å on each side of the interface, and the same atoms of each slab alone, for up to three pairs of endings. The values are those of the pair with the highest work of separation less the cost of its two cuts, which is the potential's less what the bare slabs gain in DFT. Band edges are those of the unstrained bulk crystals in HSE06, plus any spin–orbit shift from r²SCAN in VASP, lined up by the atoms' potentials in each slab's middle, and followed to the interface along any field there.", "check_against_measurements": {"summary": "The barriers were compared with published measurements on 249 pairs, whatever face was measured and with a pair's two barriers related by its measured gap, and were 0.45 eV off for electrons and 0.53 for holes (root mean square), with the largest misses on wide gaps. Their differences between two substrates under one metal beat predicting none, though for electrons only narrowly without the gaps of over 5 eV, but those between two metals on one substrate didn't: they were 0.44 eV off against 0.38, though 70% of those measured at 0.2 eV or more had the right sign. The works were compared with those of 62 pairs, mostly from liquid drops on ceramics or glass and then raised by 28% (the median by which the solid metals' calculated surface energies exceed their liquids' measured surface tensions), and were 0.76 J/m² too high on average, most of all on nitrides, SiC and diamond, and their differences were worse than predicting none (1.04 against 0.54 J/m²). The dipole is unchecked. Where two metals' barriers were calculated to differ by 0.65 eV or more, the measured difference was typically a third of that, so a ranking of metals is the calculation's, and may not hold in real contacts. The 25 electron barriers that were calculated at 0.6 eV or less, with 1.5 eV or more for holes, were 0.5 eV too low on average. About a fifth of the library was added after this comparison: most of its magnets, ordered alloys and semimetals, every crystal of over 24 atoms, and those with Pr, Nd or a noble gas. Eleven electron barriers with those metals, seven of them Cr's, were then 0.77 eV off, or 0.43 without Cr on BN, which was 2.2 eV too low. Three more were stopped unfinished.", "properties": {"electron barrier": {"bar": "missed, with an error in a change of substrate of 0.63 eV, against a bar of 0.40 and 1.31 for predicting no change", "least_change_taken_as_resolved": "0.65 eV"}, "hole barrier": {"bar": "missed, with an error in a change of substrate of 0.80 eV, against a bar of 0.40 and 1.71 for predicting no change", "least_change_taken_as_resolved": "0.8 eV"}}, "failed": {"a barrier's change between two metals on one substrate": "an error of 0.44 eV, against a bar of 0.40 and 0.38 for predicting no change", "work of separation": "an error in a change of 1.04 J/m², against a bar of 0.45 and 0.54 for predicting no change"}}, "known_limit": "Against measurements of liquid metals on crystals with a gap, this method's works of separation did worse than predicting no change. They are those of ideal, clean faces, and can be many times the measured ones, above all on diamond, SiC and nitrides. Our DFT code often warns that a k-mesh, which is shifted off Γ, lacks the crystal's symmetry. For 107 bulk crystals with that warning, the HSE06 gaps were within 0.1 eV of VASP's. Its effect on the slabs is untested.", "warnings": ["Nothing tests how far the two crystals would react in time, or whether this interface could be grown. Other faces, endings or oxygen contents can give very different values."], "caution": "Some of these results are doubtful; see the notes after them.", "substrate": {"formula": "Cs2HgO2", "space_group": "I4/mmm", "lattice_lengths_A": [4.358, 4.358, 14.579], "face": "(001)", "cells_in_the_ending": 1, "outer_planes_before_relaxing": "Cs, O at 0.4 Å, Hg at 2.4 Å", "on_the_relaxed_bare_face": "each element's outermost atom lies at a depth of 0.0 Å for Cs, 0.5 Å for O and 2.4 Å for Hg", "hse06_gap_eV": 3.41, "r2scan_rvv10_gap_without_spin_orbit_coupling_eV": 2.44, "spin_orbit_coupling_included": true, "bare_ionisation_energy_eV": 3.5, "bare_electron_affinity_eV": 0.09}, "film": {"formula": "Mo2N", "space_group": "I4_1/amd", "lattice_lengths_A": [4.255, 4.255, 7.913], "face": "(001)", "cells_in_the_ending": 1, "outer_planes_before_relaxing": "Mo₂N, Mo₂N at 2.1 Å", "on_the_relaxed_bare_face": "each element's outermost atom lies at a depth of 0.0 Å for N and 0.2 Å for Mo", "note": "The lattice lengths are the unstrained crystal's, and the bare levels the strained film's.", "bare_work_function_eV": 3.69}, "fit": "1 cell of Mo₂N(001) on 1 of Cs₂HgO₂(001), with [010] along [010], in 19.0 Å² and 33 atoms; the film is strained by +2.4% and +2.4% in the plane and −2.0% along its normal", "values": {"electron_barrier_eV": 2.72, "hole_barrier_eV": 0.69, "work_of_separation_J_per_m2": 1.8, "shortest_distance_across_A": 1.76, "interface_dipole_eV": 0.88}, "standard_errors": {"electron_barrier_eV": 0.2, "hole_barrier_eV": 0.2, "interface_dipole_eV": 0.2}, "definitions": {"electron_barrier_eV": "The substrate's conduction edge less the Fermi level.", "hole_barrier_eV": "The Fermi level less the substrate's valence edge.", "work_of_separation_J_per_m2": "The energy to part the interface into two relaxed slabs, with the film still strained.", "shortest_distance_across_A": "The shortest distance between an atom of the substrate and one of the film.", "interface_dipole_eV": "How far joining raises the film's levels against the substrate's, from where a common vacuum level puts them.", "standard_errors": "Rough allowances for tied endings, a field in a slab, charge in r²SCAN's bands or a semimetal's gap on the k-mesh. They aren't statistical, and leave out the method's own error."}, "search": ["the learned potential PET-MAD, with D3's dispersion, relaxed 32 placings, and has a work of separation of 1.56 J/m² for this one", "Cs₂HgO₂ ends, before relaxing and in one cell of its face, in Cs, O at 0.4 Å, Hg at 2.4 Å", "Mo₂N ends, before relaxing and in one cell of its face, in Mo₂N, Mo₂N at 2.1 Å"], "other_endings": [], "bonding": "shortest distance across 1.76 Å (Mo–O, the film's atom first); contacts within 1.17 times their covalent radii and 0.7 Å of both atoms' shortest: Mo–O 5.3 per nm² at 1.76 Å, Mo–Cs 5.3 per nm² at 3.34 Å", "structure": {"cell_A": [[4.358, 0.0, 0.0], [0.0, 4.358, 0.0], [0.0, 0.0, 46.08]], "symbols": "Cs O Hg O Cs Cs O Hg O Cs Cs O Hg O Cs Mo N Mo Mo N Mo Mo N Mo Mo N Mo Mo N Mo Mo N Mo", "substrate_atoms": 15, "positions_from_the_learned_potential_A": [[2.18, 2.18, 6.52], [0.01, 0.01, 7.08], [0.0, 0.0, 9.05], [0.0, 0.0, 11.02], [2.18, 2.18, 11.43], [0.0, 0.0, 13.92], [2.18, 2.18, 14.34], [2.18, 2.18, 16.32], [2.18, 2.18, 18.31], [4.36, 4.36, 18.72], [2.18, 2.18, 21.21], [0.01, 0.01, 21.6], [4.33, 4.36, 23.68], [4.33, 0.23, 27.73], [2.09, 2.18, 26.42], [0.14, 2.42, 39.3], [4.3, 0.22, 39.56], [2.16, 0.19, 39.21], [2.2, 2.4, 37.58], [4.33, 2.33, 37.35], [4.32, 0.19, 37.43], [2.2, 0.18, 35.62], [2.19, 2.31, 35.49], [0.02, 2.42, 35.31], [0.01, 0.23, 33.72], [2.19, 0.34, 33.57], [2.18, 2.46, 33.44], [0.01, 2.44, 31.79], [4.36, 0.32, 31.67], [2.19, 0.16, 31.45], [2.18, 2.49, 29.98], [0.0, 2.34, 29.72], [4.36, 0.07, 29.48]], "relaxed_positions_A": [[2.18, 2.18, 6.52], [0.01, 0.01, 7.08], [0.0, 0.0, 9.05], [0.0, 0.0, 11.02], [2.18, 2.18, 11.43], [0.0, 0.0, 13.92], [2.18, 2.18, 14.34], [2.18, 2.18, 16.32], [2.18, 2.18, 18.31], [4.36, 4.36, 18.72], [2.18, 2.18, 21.21], [-0.0, -0.01, 21.6], [4.36, 4.39, 23.67], [4.36, 0.17, 27.53], [2.16, 2.22, 26.39], [0.16, 2.32, 39.1], [4.33, 0.12, 39.35], [2.19, 0.1, 39.01], [2.23, 2.31, 37.38], [4.36, 2.23, 37.14], [4.34, 0.09, 37.23], [2.22, 0.08, 35.42], [2.21, 2.22, 35.28], [0.04, 2.32, 35.11], [0.02, 0.14, 33.5], [2.19, 0.17, 33.35], [2.19, 2.35, 33.23], [0.04, 2.33, 31.54], [4.36, 0.15, 31.46], [2.19, 0.16, 31.25], [2.2, 2.37, 29.73], [0.03, 2.32, 29.47], [4.37, 0.11, 29.29]], "largest_force_eV_per_A": 0.054}, "notes_on_the_results": {"warnings": ["The Fermi level has reached r²SCAN's own valence band, whose carriers hold it back, so the barriers are less sure. The edges are read just behind the relaxed atoms.", "The joined cell has rearranged, moving an atom of O in Cs₂HgO₂ by 1.9 Å, and another search could end elsewhere.", "The crystals have begun to react or mix, and the values include that. These atoms have lost at least half of their shortest bonds to their own crystal, and are bonded to the other: 1 O of Cs₂HgO₂ (from Hg to Mo)."]}, "run_times": ["structure search with the learned potential PET-MAD and D3 (33 atoms): 94 s on 16 vCPUs (AMD EPYC).", "r²SCAN+rVV10 potentials and edges of a bulk crystal in our DFT code (5 atoms): 7 s on 16 vCPUs (AMD EPYC).", "HSE06 band edges of a bulk crystal in our DFT code (5 atoms): 11 s on 16 vCPUs (AMD EPYC).", "r²SCAN+rVV10 relaxation of a slab in our DFT code, 3 runs (15 to 33 atoms): 16 to 180 s each on 16 vCPUs (AMD EPYC).", "r²SCAN+rVV10 single point of a slab in our DFT code, 3 runs (15 to 33 atoms): 22 to 180 s each on 16 vCPUs (AMD EPYC)."]}